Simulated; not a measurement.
{"formula": "FrLiMnSe2", "space_group": "I-4m2", "property": "Bader charges", "method": {"name": "r²SCAN+rVV10, with Bader's analysis of the density", "program": "our DFT code", "known_error": "In our tests on over 100 crystals, our DFT code's and VASP's mean charges of an element differed by 0.01 e in the median, and by about 0.3 e at most, in perchlorates, where our DFT code's match a calculation with all the electrons."}, "notes": ["A Bader charge is not an oxidation state: in a salt it's usually smaller, and in an alloy it also counts how the atoms share the space.", "Our own script averages the atoms' charges, and gives any maximum of the density on a bond between two like atoms of a non-metal or metalloid to those atoms.", "The values leave out spin–orbit coupling.", "The remaining notes are on the crystal's structure and ground state.", "Nearly all the compounds of Fr from which the hull is built are copies of like elements' compounds, so a missing competing phase is likelier than usual.", "Without a U, the gap in r²SCAN+rVV10 of a compound with moments on an open d shell can be several times too narrow.", "r²SCAN+rVV10 can choose the wrong magnetic order, or give one to a crystal that really has none."], "values": {"mean_charges_e": {"Fr": 0.79, "Li": 0.87, "Mn": 1.03, "Se": -1.35}, "mean_basin_volumes_Å3": {"Fr": 40.3, "Li": 3.5, "Mn": 15.1, "Se": 38.1}}, "structure": {"cell": {"a": 4.291, "c": 14.673}, "sites": [["Fr", "2a", 0, 0, 0], ["Li", "2c", 0, 0.5, 0.25], ["Mn", "2d", 0, 0.5, 0.75], ["Se", "4e", 0, 0, 0.344]], "relaxed_in": "r²SCAN+rVV10", "starting_structure": "a guess, made by putting other elements into another crystal's structure, with its cell estimated from like compounds, by learned potentials and a fit to DFT's volumes"}, "ground_state": {"method": "r²SCAN+rVV10", "program": "our DFT code", "energy_above_hull_meV_per_atom": 0, "magnetic_order": "antiferromagnetic"}, "run_times": {"this_property": ["Our DFT code, r²SCAN+rVV10 single point with Bader charges (10 atoms, 144 k-points, spin-polarised): 28 s on 16 vCPUs (Intel Xeon)."]}}